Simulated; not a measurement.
{"formula": "FeRu4Ga3", "space_group": "I4/mmm", "property": "altermagnetism and spin splitting", "method": {"name": "r²SCAN", "program": "dft", "known_error": "Its classing of a given order agreed with a second analysis for all 137 antiferromagnets in our tests, so it is as sure as the calculated order and structure."}, "notes": ["In the calculated order, spins are opposed in half of the Fe–Fe pairs at 4.22 Å and in all at 5.96 Å. The real crystal's pattern can be another.", "The remaining notes are on the crystal's structure and ground state.", "r²SCAN can give a metal moments that are too large, or that the real one lacks, and can choose the wrong order."], "structure": {"cell": {"a": 4.218, "c": 11.968}, "sites": [["Fe", "2a", 0, 0, 0], ["Ru", "8g", 0, 0.5, 0.1239], ["Ga", "2b", 0, 0, 0.5], ["Ga", "4e", 0, 0, 0.2494]], "relaxed_in": "r²SCAN", "starting_structure": "a guess, made by putting other elements into another crystal's structure, and relaxing or resizing it with learned potentials"}, "values": {"is_altermagnet": false, "largest_spin_moment_within_a_sphere_μB": 2.99}, "ground_state": {"method": "r²SCAN", "program": "dft", "energy_above_hull_meV_per_atom": 0, "magnetic_order": "antiferromagnetic"}, "notes_on_the_results": {"notes": ["It isn't an altermagnet, since a translation takes one spin's atoms to the other's, which makes the two spins' bands the same at every k-point. None of the orders that were searched is one."]}}